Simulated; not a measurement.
{"formula": "Nb2NiS5", "space_group": "C2/m", "property": "Bader charges", "method": {"name": "r²SCAN, with Bader's analysis of the density", "program": "our DFT code", "known_error": "In our tests on over 100 crystals, our DFT code's and VASP's mean charges of an element differed by 0.01 e in the median, and by about 0.3 e at most, in perchlorates, where our DFT code's match a calculation with all the electrons."}, "notes": ["Sites are numbered by element in the order of the structure's list, and are given only where an element's atoms differ by 0.05 e or more.", "A Bader charge is not an oxidation state: in a salt it's usually smaller, and in an alloy it also counts how the atoms share the space.", "Our own script averages the atoms' charges, and gives any maximum of the density on a bond between two like atoms of a non-metal or metalloid to those atoms.", "Electrons between the atoms, as in an electride, count as an atom's unless the density has a maximum there.", "The remaining notes are on the crystal's structure and ground state.", "Without a U, r²SCAN can turn an insulating sulfide or selenide with moments into a metal, as r²SCAN did GaV₄S₈ in our tests, though most such metals had no gap in HSE06 either.", "r²SCAN can give a metal moments that are too large, or that the real one lacks, and can choose the wrong order."], "caution": "The crystal's structure or ground state is in some doubt; see the notes after the results.", "structure": {"cell": {"a": 12.15, "b": 3.293, "c": 15.049, "beta": 104}, "sites": [["Ni", "2a", 0, 0, 0], ["Ni", "2c", 0, 0, 0.5], ["Nb", "4i", 0.1469, 0, 0.3752], ["Nb", "4i", 0.4284, 0, 0.8236], ["S", "4i", 0.0781, 0, 0.8834], ["S", "4i", 0.1662, 0, 0.0983], ["S", "4i", 0.2531, 0, 0.7004], ["S", "4i", 0.3603, 0, 0.4925], ["S", "4i", 0.495, 0, 0.313]], "relaxed_in": "r²SCAN", "starting_structure": "a guess, made by putting other elements into another crystal's structure, and relaxing or resizing it with learned potentials"}, "values": {"mean_charges_e": {"Ni": 0.53, "Nb": 1.76, "S": -0.81}, "charges_of_unlike_sites_e": {"Ni1": 0.5, "Ni2": 0.56, "Nb1": 1.73, "Nb2": 1.79, "S1": -0.72, "S2": -0.73, "S3": -0.87, "S4": -0.88, "S5": -0.85}, "mean_basin_volumes_Å3": {"Ni": 12.1, "Nb": 12.3, "S": 21.9}}, "ground_state": {"method": "r²SCAN", "program": "our DFT code", "energy_above_hull_meV_per_atom": 45, "magnetic_order": "antiferromagnetic", "kind_of_order_is_decided_in_this_method": false}, "notes_on_the_results": {"notes": ["The remaining notes are on the crystal's structure and ground state.", "Another structure of this formula, one built by analogy with a form of Ta₂NiS₅, in space group Cmcm, lies 20 meV per atom below the crystal.", "The magnetic order is undecided, since the lowest states are too close to rank with confidence."]}, "run_times": {"this_property": ["Our DFT code, r²SCAN single point with Bader charges (32 atoms, 192 k-points, spin-polarised): 7.0 min on 16 vCPUs (Intel Xeon)."]}}